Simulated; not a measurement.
{"property": "local vibrational modes of a defect", "host": "zinc-blende GaAs", "formula": "GaAs", "defect": "Ga on a site of As paired with N on a site of As", "symbol": "Ga_As–N_As", "charge": "-1", "space_group_of_the_host": "F-43m", "series": ["Local modes of N on a site of As paired with another defect, in zinc-blende GaAs", "Local modes of Ga_As–N_As in zinc-blende GaAs, by charge", "Local modes of Ga_As–N_As(-1) across hosts"], "method": "Every value is calculated by DFT, and not measured, in the plane-wave PAW program VASP 6.6.1, and is in the meta-GGA r²SCAN unless it's under another method's name. The cell has 64 sites, on the lattice of r²SCAN in our DFT code, with a shifted 2×2×2 k-mesh, a cutoff of 500 eV and the PAW files As_GW, Ga_d_GW and N_GW_new. Its charge has a uniform background, and its forces no correction for that. Each run began with a rough one in PBEsol, from neutral atoms, whose mismatch in charge can set off a BRMIX warning there. The form and spin that it starts from were the lowest at this charge in HSE06, in a search of many sites, shapes and spins in our DFT code, on an earlier build, in which this charge is stable for some Fermi levels. That leaves out states whose carrier spreads into the host's bands. Such a search misses a lower form in about 4% of cases. r²SCAN relaxed that start, and moved the light atom (N#1) by ±0.02 Å along three axes. The other force constants began as the perfect supercell's in r²SCAN, with guessed springs for new bonds. Those that a local mode needs were then calculated, by further moves along it, until at least 95% of it lay along calculated moves. That analysis is by our own code. To compare methods, r²SCAN, the screened hybrid HSE06 and the GGAs PBEsol and RPBE were each set to relax the defect in a cell of 64 sites with one k-point, and to move it there along the highest of those modes, up to three (only the highest of a degenerate set), allowing for a small change in their shape. All keep that one lattice. Each method's own would change its values. There is no dispersion term, spin–orbit coupling, temperature or zero-point expansion of the lattice.", "lab_check": "For modes of heavier atoms, r²SCAN passed a check against 45 measured lines in semiconductors, with none in an oxide. It found no mode for one. Its harmonic values of the rest were 2.0% off on average and 9% at worst, and its changes between defects in one host were 8% off, with the right sign in 269 of the 270 that were over 3%. HSE06 was about 2% off, and PBEsol and RPBE 3 to 4% too low. Over both H and heavier atoms, 45 isotope shifts were 4.6% off. Most of the measured lines were read in abstracts, reviews and tables, and no mode in a gap of the host's bands was among them.", "known_error": "No larger cell was tried in this host. In silicon, a cell of this size with this k-mesh mostly gave wavenumbers up to 3% lower than one of 216 sites, and another structure for H beside Pt or Ag. Harder PAW files at 950 eV changed 115 defects' modes by 0.5% on average and 7% at most. Moving every atom changed three defects' by at most 0.2%. A mode near a band's edge can count as local in one cell and not in another, and one can be missed if it's weakly localised, above all in a gap, or if it lies mostly on a displaced neighbour. Under 1,000 cm⁻¹ HSE06's values, which come from its forces, are now and then rough. ", "definitions": "A local mode here lies outside the perfect crystal's phonon bands (over 1% above their top, or in a gap and 2.5% clear of them), and has at least 30% of its kinetic energy on the light atoms and their neighbours. The defect's other atoms may have modes of their own, which are given apart, and only where they were calculated and lie over 2% above the bands. The point group is that of the atoms within about 3 Å of the defect, to 0.05 Å. Modes that it makes degenerate are given as one, at their mean, since the cell's shape and its k-points can split them, and can lower the point group too. Wavenumbers are harmonic unless they're called anharmonic, and are for each element's commonest isotope. Whether a mode shows in infrared absorption or Raman scattering isn't calculated. A light atom's force constants and own wavenumbers are with every other atom held, along its three principal axes, and aren't lines of a spectrum. Its quartiles are those of the wavenumbers among which its kinetic energy along that axis is shared once all atoms move. Inside the host's bands these are rough, since they rest mostly on the perfect crystal's force constants, and are no sharp lines. A small v is a vacancy.", "notes": ["In r²SCAN an empty level lies only 0.22 eV above a filled one of the same spin, which can soften its modes too much.", "A light atom's bond is 1.1% off that of the search, whose cell had 216 sites, so this cell may be too small for it."], "structure_in_r²SCAN": {"shape": "One Ga lies on a 4-fold site of As, with 4 Ga at 2.41 to 2.46 Å. One N lies on a 4-fold site of As, with 4 Ga at 2.05 to 2.08 Å. Those two atoms are 3.98 Å apart.", "point_group": "Cs", "atoms_Å": {"N#1": "0.000 0.000 0.000", "Ga#2": "-1.162 1.220 1.163", "Ga#3": "1.250 -1.189 1.159", "Ga#4": "1.253 1.083 -1.255", "Ga#5": "-1.159 -1.189 -1.249", "Ga#6": "2.815 0.015 -2.812"}, "largest_force_left_eV/Å": 0.009}, "electrons_in_r²SCAN": {"net_spin_μB": 1, "moments_in_the_atoms'_spheres_μB": {"Ga#6": 0.13}, "least_gap_within_one_spin_at_the_k_point_eV": 0.22, "energies_of_other_net_spins_above_it_unrelaxed_with_64_sites_and_one_k_point_eV": {"3 μB": 1.3}}, "top_of_the_host's_phonon_bands_in_r²SCAN": "285 cm⁻¹, from the force constants of a perfect cell of 216 sites. Those lack the long-range field of the longest longitudinal optical waves, which may lie higher, or in a gap. Without that field a gap among the optical bands can also close, and a mode in it then isn't listed.", "local_modes": [{"r²SCAN_wavenumber_cm⁻¹": 480, "degeneracy": 1, "lies": "68% above the host's phonon bands", "shares_of_its_kinetic_energy": {"N#1": 0.94, "Ga#2": 0.03}, "moves_for_a_longest_of_1": {"N#1": "0.60 -0.53 -0.60", "Ga#2": "-0.05 0.05 0.05"}, "changes_of_bonds_with_those_moves": {"N#1–Ga#2": 1.08, "N#1–Ga#5": -0.35, "N#1–Ga#4": -0.49, "N#1–Ga#3": -0.35}, "direction_of_N#1's_move": "4° from a ⟨111⟩ direction", "isotopes_in_r²SCAN": [{"change": "¹⁵N in place of ¹⁴N at N#1", "wavenumber_cm⁻¹": 464, "shift_cm⁻¹": -15.2}], "by_method_with_64_sites_and_one_k_point_cm⁻¹": {"r²SCAN": 486, "HSE06": 495, "PBEsol": 478, "RPBE": 484}, "methods'_range_as_%_of_their_mean": 3.7}, {"r²SCAN_wavenumber_cm⁻¹": 448, "degeneracy": 1, "lies": "57% above the host's phonon bands", "shares_of_its_kinetic_energy": {"N#1": 0.94}, "moves_for_a_longest_of_1": {"N#1": "0.72 0.02 0.70", "Ga#3": "-0.04 0.02 -0.04", "Ga#5": "-0.04 -0.02 -0.04"}, "changes_of_bonds_with_those_moves": {"N#1–Ga#5": 0.89, "N#1–Ga#3": -0.87}, "direction_of_N#1's_move": "1° from a ⟨110⟩ direction", "isotopes_in_r²SCAN": [{"change": "¹⁵N in place of ¹⁴N at N#1", "wavenumber_cm⁻¹": 434, "shift_cm⁻¹": -14.3}], "by_method_with_64_sites_and_one_k_point_cm⁻¹": {"r²SCAN": 447, "HSE06": 458, "PBEsol": 437, "RPBE": 437}, "methods'_range_as_%_of_their_mean": 4.9}, {"r²SCAN_wavenumber_cm⁻¹": 439, "degeneracy": 1, "lies": "54% above the host's phonon bands", "shares_of_its_kinetic_energy": {"N#1": 0.94, "Ga#4": 0.02}, "moves_for_a_longest_of_1": {"N#1": "-0.35 -0.85 0.39", "Ga#4": "0.04 0.04 -0.04"}, "changes_of_bonds_with_those_moves": {"N#1–Ga#5": -0.48, "N#1–Ga#4": 0.96, "N#1–Ga#3": -0.52}, "direction_of_N#1's_move": "23° from a ⟨111⟩ direction", "isotopes_in_r²SCAN": [{"change": "¹⁵N in place of ¹⁴N at N#1", "wavenumber_cm⁻¹": 425, "shift_cm⁻¹": -14.0}], "by_method_with_64_sites_and_one_k_point_cm⁻¹": {"r²SCAN": 433, "HSE06": 439, "PBEsol": 422, "RPBE": 425}, "methods'_range_as_%_of_their_mean": 3.9}], "light_atoms_in_r²SCAN": [{"atom": "N#1", "neighbours_Å": {"Ga#2": 2.047, "Ga#5": 2.078, "Ga#4": 2.078, "Ga#3": 2.079}, "principal_axes": [{"axis": "-0.60 0.53 0.60", "force_constant_eV/Å²": 11.2, "own_wavenumber_cm⁻¹": 466, "quartiles_cm⁻¹": [480, 480, 480]}, {"axis": "0.72 0.02 0.70", "force_constant_eV/Å²": 9.82, "own_wavenumber_cm⁻¹": 437, "quartiles_cm⁻¹": [450, 450, 450]}, {"axis": "-0.36 -0.85 0.39", "force_constant_eV/Å²": 9.43, "own_wavenumber_cm⁻¹": 428, "quartiles_cm⁻¹": [440, 440, 440]}]}], "bonds_by_method_with_64_sites_and_one_k_point_Å": {"mean from N#1 to Ga#2, Ga#5, Ga#4 and Ga#3": {"r²SCAN": 2.07, "HSE06": 2.062, "PBEsol": 2.06, "RPBE": 2.069}}, "host_crystal": {"primitive_cell_Å": ["2.8340 -2.8341 0.0000", "-2.8340 0.0000 -2.8340", "2.8340 2.8341 0.0000"], "supercell_matrices": {"64 sites": [[2, 4, 2], [2, 0, 2], [2, 0, -2]]}}, "run_times": ["r²SCAN relaxation, force constants and local modes, in VASP, in the small cell, on a 2×2×2 k-mesh (64 atoms): 10,538 s on 32 vCPUs (AMD EPYC).", "r²SCAN relaxation and displacements, in VASP, in the small cell (64 atoms): 2,323 s on 32 vCPUs (AMD EPYC).", "HSE06 relaxation and displacements, in VASP, in the small cell (64 atoms): 3,651 s on 32 vCPUs (AMD EPYC).", "PBEsol relaxation and displacements, in VASP, in the small cell (64 atoms): 859 s on 32 vCPUs (AMD EPYC).", "RPBE relaxation and displacements, in VASP, in the small cell (64 atoms): 650 s on 32 vCPUs (AMD EPYC).", "r²SCAN single point at another spin, in VASP, in the small cell (64 atoms): 108 s on 32 vCPUs (Intel Xeon)."]}